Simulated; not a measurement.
{"film": "amorphous In–Zn oxide (In:Zn = 1:1)", "defect": "one H in an oxygen vacancy", "series": "Single H atoms in oxygen vacancies in amorphous In–Zn oxide (In:Zn = 1:1), from site to site", "method": "Plane-wave PAW DFT in our DFT code, at the one k-point (¼, ¼, ¼) and at the film's own fixed lattice. r²SCAN found the structures, with the middle of a smooth cutoff at 330 eV in the searches and then at 540 eV. HSE06, DD-PBE0 and HISS are single points at those structures, at 510 eV. DD-PBE0 has 1/ε∞ = 0.248 of exact exchange, by the film's calculated ε∞, and HISS is a double range-separated hybrid. An even number of electrons was relaxed without spin, and then tested for a lower magnetic state in r²SCAN, but in the hybrids only at saddles with a narrow gap. \"HSE06, relaxed\" is no single point, but has each structure converged again in HSE06. At each charge DFT relaxed starting structures about the site, and for a full shell that stayed there a learned potential proposed more. The lowest form at the site was taken, which needn't be the lowest in the cell. Where hops were searched, it then settled, step by step, into any lower minimum that it reaches with its electrons kept, either over less than 0.2 eV or, if that minimum is no hop away, by a way no higher than its lowest hop. Values are for the settled form unless they say otherwise. Only forms with the H on metal were searched, and a hydroxyl beside trapped electrons may lie lower. Further electrons count as the defect's if a metal within 4.2 Å of the H has a good share of them, so their trap may be a new bond beside it. Some starts at −1 moved metals or an O by 1 to 3 Å to make room for one, and how fast such a form arises is unknown. The learned potential followed up only the first round of those starts, and only where that gave a new or lower form. A hop moves an O or H by over 1.5 Å to another site, or changes what an H is bonded to. It keeps any trapped electrons at every minimum and saddle on its way, and in r²SCAN has a barrier back of at least 0.15 eV. Its barrier is r²SCAN's highest saddle over the start, with no zero-point energy or correction for images. Where it has several, those within 0.1 eV of that one were tested too, and some lower ones, as where its prefactor is large. Its rate adds the waiting time over any of them that lengthens the wait by a quarter or more in some method. An untested one may still be the slowest. A rate is along that one way, and counts no time in any minimum but the start. A hop's end may fall further. A single hop may be undone, so these aren't the activation energies of diffusion. Climbing-image nudged elastic bands (NEBs) ran towards the likeliest neighbouring minima. A saddle was sought at each hump, and any that converged was relaxed down both sides, until saddles, or NEBs with no hump, joined the two ends, or a few rounds had run. The lowest hops found are given, with each sort of end in turn. Rates are from harmonic transition-state theory with quantum modes and no thermal expansion, times Skodje and Truhlar's tunnelling factor for a parabolic barrier. A prefactor is one saddle's rate divided by exp(−barrier/kT), so it includes the zero-point energy, which the barrier leaves out. Every method's rate has r²SCAN's prefactor, in which any other mode within 15 cm⁻¹ of zero counts as 15. The modes are the whole cell's, at the lower cutoff. Structures and charges are r²SCAN's. In, Ga and Zn count as bonded to O within 2.65, 2.35 and 2.5 Å, and to H within 2.45, 2.2 and 2.25. A bond to O is broken or made if it passes that by 0.15 Å on both sides. Coordinates are in Å from the O, the vacant site, the H or the middle of two H.", "film's_making": "The film is modelled by 7 cubic, periodic and stoichiometric cells of 162 atoms, with no surface and no hydrogen of their own. A learned potential cooled each from a melt, at 10 K/ps from 1,900 to 700 K, at no pressure. 5 more of this film's cells were dropped for beginning to crystallise. r²SCAN relaxed the cells to zero pressure, though a cube keeps a shear stress of about 1 GPa, and aged them: it put a vacancy (neutral, and +2) or a proton at each O, or a hydride beside each metal atom, relaxed, undid that and relaxed again, and kept any form that was over 0.04 eV lower with no O–O or metal–metal bond. A wider search can still find lower ones. A sputtered or ALD film isn't made so, and its structure may differ.", "known_errors": "At 34 sites r²SCAN's search was repeated with twice the effort and another seed. Of their 50 lowest barriers, 37 stayed within 0.05 eV. The rest moved by a median of 24%, and three several-fold, mostly as the defect began in another form. At the full cutoff and with opposite finite differences, 12 hops' r²SCAN prefactors moved by 0.08 of a decade (root mean square; 20%), but the harmonic approximation itself wasn't tested. Converged again in cells eight times as large, in r²SCAN at the lower cutoff, 61 barriers moved by 0.10 eV (root mean square; 12% of their mean), and most where the defect rearranges the film widely. Nine more had saddles whose filled level lay over r²SCAN's conduction edge or within 0.3 eV of it, and at least four of those ionised. Even with their electrons kept at the defect, the nine fell by 25% on average (17% in HSE06 at those structures), and two by over 75%. At the same structures, 31 r²SCAN barriers differed in VASP by 0.05 eV (root mean square; 6%). Against the RPA at the same structures, 36 barriers of defects with H were on average 12% lower in r²SCAN, and 7 to 8% in HSE06 and DD-PBE0, while HISS's scattered by 12%. For 24 of bare vacancies, the root mean square difference was 5% in HSE06 and DD-PBE0, 10% in r²SCAN and 14% in HISS.", "lab_check": "We found no measured barrier or rate that is known to be this defect's, so these values are unchecked. Models of films' anneals and transistors' drift that were built on like calculations have missed their tests against measurements.", "cell": {"atoms": "In36 Zn36 O90", "side_Å": 12.77, "film's_density_g/cm³": 6.32}, "site": "cell 2, site 135 (In4), an O that was chosen at random, apart from its cell's others", "charges": [{"charge": "+1", "start": {"vacant_O_site_in_the_perfect_film": {"its_metals_(and_how_many_O_each_has)": "In at 2.10 Å (5 O), In at 2.14 Å (6 O), In at 2.17 Å (5 O), In at 2.18 Å (5 O)", "Bader_charge_e": -1.28, "electron's_potential_energy_over_the_mean_at_O_eV": -0.31}, "hydrogen_is": "H on metal", "hydrogen": [{"nearest_O_Å": 2.54, "its_metals": "In at 1.87 Å (4 O), In at 2.08 Å (5 O), In at 2.43 Å (5 O)", "Bader_charge_e": -0.49}]}, "search": "36 relaxations at neighbouring places, 20 NEBs and 31 saddles", "ionising": "It can give electrons to the conduction band, as it becomes a hydroxyl. In r²SCAN the lowest such way found has its top 1.14 eV over the start. That is only an upper bound, and has no rate, since the band lies well over its true edge at this k-point.", "hops": [{"hop": "from H on metal to a hydroxyl", "saddles_on_the_way": 1, "H_moves_Å": [2.57], "film's_change": {"furthest_move": "O by 0.42 Å", "bonds_broken": "1 Zn–O", "bonds_made": "1 Zn–O"}, "saddle": {"its_unstable_mode_moves_most": "H", "hydrogen": [{"nearest_O_Å": 1.434, "next_O_Å": 2.83, "between_those_O_Å": 3.38, "nearest_O's_metals": "In at 2.09 Å (5 O), In at 2.15 Å (5 O), In at 2.24 Å (6 O)", "its_metals": "In at 2.12 Å (5 O), In at 2.22 Å (4 O), In at 2.32 Å (5 O)", "Bader_charge_e": -0.09}], "atoms_within_3.5_Å_of_the_moving_H_xyz": "H 0.00 0.00 0.00; O -1.11 0.78 0.46; In 0.05 -2.06 0.50; In 2.10 0.07 -0.74; In -0.74 1.73 -1.36; O 0.69 -1.31 2.41; O 1.32 2.09 -1.43; O -0.79 -2.56 -1.50; O 2.83 0.40 1.13; O 2.22 -2.14 -0.22; O -2.05 -2.00 1.34; In -2.90 -0.11 1.25; O -1.00 0.48 -3.06; In -1.06 2.42 1.99; In 0.04 -1.30 -3.11", "imaginary_wavenumber_cm⁻¹": 1338}, "end": {"hydrogen_is": "a hydroxyl", "hydrogen": [{"nearest_O_Å": 0.997, "next_O_Å": 1.83, "between_those_O_Å": 2.8, "nearest_O's_metals": "In at 2.16 Å (5 O), In at 2.21 Å (5 O), In at 2.30 Å (6 O)", "Bader_charge_e": 0.6}], "trapped_electrons": {"of_the_highest_filled_level": "In with 4 O has 15% (and gains 0.56 e), In with 5 O has 7% (and gains 0.22 e)", "closest_of_those_metals": "In–In at 3.22 Å, against 3.60 in the perfect film"}}, "end_over_the_start_eV": {"r²SCAN": -0.09, "HSE06": -0.06, "DD-PBE0": -0.03, "HISS": 0.33, "HSE06, relaxed": -0.1}, "barrier_eV": {"r²SCAN": 1.02, "HSE06": 1.09, "DD-PBE0": 1.1, "HISS": 1.34, "HSE06, relaxed": 1.08}, "barrier's_range_across_methods": {"eV": 0.32, "percent_of_their_mean": 29}, "zero-point_change_eV": -0.08, "rates": {"100 °C": {"prefactor_THz": 600.0, "log10_of_the_rate_per_second": {"r²SCAN": 1.0, "HSE06": 0.1, "DD-PBE0": -0.1, "HISS": -3.4, "HSE06, relaxed": 0.2}, "range_in_decades": 4.3, "H's_rate_over_D's": 4.7}, "250 °C": {"prefactor_THz": 160.0, "log10_of_the_rate_per_second": {"r²SCAN": 4.4, "HSE06": 3.8, "DD-PBE0": 3.6, "HISS": 1.3, "HSE06, relaxed": 3.8}, "range_in_decades": 3.1, "H's_rate_over_D's": 2.3}, "400 °C": {"prefactor_THz": 100.0, "log10_of_the_rate_per_second": {"r²SCAN": 6.4, "HSE06": 5.9, "DD-PBE0": 5.8, "HISS": 4.0, "HSE06, relaxed": 5.9}, "range_in_decades": 2.4, "H's_rate_over_D's": 1.9}}, "notes": ["At the end, in r²SCAN, the highest filled level lies over the conduction edge or within 0.3 eV of it, so in a larger cell the band may take its electrons."]}, {"hop": "from H on metal to a hydroxyl", "saddles_on_the_way": 1, "H_moves_Å": [2.72], "film's_change": {"furthest_move": "In by 0.57 Å", "move_over_0.5_Å": "1 In and 1 O", "bonds_broken": "1 In–O", "bonds_made": "1 In–O"}, "saddle": {"its_unstable_mode_moves_most": "H", "hydrogen": [{"nearest_O_Å": 1.46, "its_metals": "In at 1.86 Å (5 O), In at 2.25 Å (4 O)", "Bader_charge_e": -0.08}], "atoms_within_3.5_Å_of_the_moving_H_xyz": "H 0.00 0.00 0.00; O 1.41 -0.32 -0.23; In -1.59 -0.09 0.97; In 1.23 1.82 -0.50; Zn 1.04 -1.64 -1.55; O -2.36 -1.05 -1.32; O 1.44 2.03 1.49; Zn 2.33 -1.32 1.15; O -0.73 0.40 2.89; In -1.39 0.23 -2.74; O -1.36 -2.24 1.73; O 0.42 -0.67 -3.08; O -0.04 -3.13 -0.86; Zn 0.10 -3.34 1.01", "imaginary_wavenumber_cm⁻¹": 1024}, "end": {"hydrogen_is": "a hydroxyl", "hydrogen": [{"nearest_O_Å": 0.968, "next_O_Å": 2.61, "between_those_O_Å": 3.49, "nearest_O's_metals": "Zn at 1.95 Å (4 O), Zn at 1.97 Å (4 O), In at 2.50 Å (4 O)", "Bader_charge_e": 0.52}], "trapped_electrons": {"of_the_highest_filled_level": "In with 4 O has 18% (and gains 0.69 e), In with 5 O has 5% (and gains 0.25 e), In with 5 O has 5% (and gains 0.16 e)", "closest_of_those_metals": "In–In at 3.22 Å, against 3.60 in the perfect film"}}, "end_over_the_start_eV": {"r²SCAN": 0.2, "HSE06": 0.13, "DD-PBE0": 0.15, "HISS": 0.38, "HSE06, relaxed": 0.13}, "barrier_eV": {"r²SCAN": 1.22, "HSE06": 1.22, "DD-PBE0": 1.23, "HISS": 1.34, "HSE06, relaxed": 1.18}, "barrier's_range_across_methods": {"eV": 0.16, "percent_of_their_mean": 13}, "zero-point_change_eV": -0.04, "rates": {"100 °C": {"prefactor_THz": 110.0, "log10_of_the_rate_per_second": {"r²SCAN": -2.4, "HSE06": -2.4, "DD-PBE0": -2.6, "HISS": -4.0, "HSE06, relaxed": -1.8}, "range_in_decades": 2.2, "H's_rate_over_D's": 2.7}, "250 °C": {"prefactor_THz": 63.0, "log10_of_the_rate_per_second": {"r²SCAN": 2.1, "HSE06": 2.1, "DD-PBE0": 1.9, "HISS": 0.9, "HSE06, relaxed": 2.5}, "range_in_decades": 1.5, "H's_rate_over_D's": 1.9}, "400 °C": {"prefactor_THz": 50.0, "log10_of_the_rate_per_second": {"r²SCAN": 4.6, "HSE06": 4.6, "DD-PBE0": 4.5, "HISS": 3.7, "HSE06, relaxed": 4.9}, "range_in_decades": 1.2, "H's_rate_over_D's": 1.7}}}, {"hop": "H moves among the metals", "saddles_on_the_way": 1, "H_moves_Å": [4.13], "film's_change": {"furthest_move": "O by 1.53 Å", "move_over_0.5_Å": "1 O and 1 In", "bonds_broken": "1 In–O", "bonds_made": "1 In–O"}, "saddle": {"its_unstable_mode_moves_most": "H", "hydrogen": [{"nearest_O_Å": 2.2, "its_metals": "In at 1.78 Å (4 O), Zn at 1.96 Å (4 O), Zn at 1.99 Å (4 O)", "Bader_charge_e": -0.38}], "atoms_within_3.5_Å_of_the_moving_H_xyz": "H 0.00 0.00 0.00; In -0.20 1.40 1.08; Zn -0.63 -1.85 0.23; Zn 0.34 0.57 -1.88; O -1.06 -1.17 -1.54; O -0.79 -0.94 1.97; O 0.93 2.04 -0.64; In -2.71 0.05 -1.26; O 1.69 -0.52 -2.71; O -1.37 1.52 -2.52; O 0.89 -3.05 -0.67; Zn 0.75 -1.70 2.85; O -1.47 3.03 0.53; Zn -0.72 3.14 -1.31", "imaginary_wavenumber_cm⁻¹": 314}, "end": {"hydrogen_is": "H on metal", "hydrogen": [{"nearest_O_Å": 2.532, "its_metals": "Zn at 1.85 Å (4 O), In at 2.03 Å (5 O)", "Bader_charge_e": -0.47}]}, "end_over_the_start_eV": {"r²SCAN": 0.55, "HSE06": 0.6, "DD-PBE0": 0.6, "HISS": 0.65, "HSE06, relaxed": 0.59}, "barrier_eV": {"r²SCAN": 1.5, "HSE06": 1.54, "DD-PBE0": 1.55, "HISS": 1.66}, "barrier's_range_across_methods": {"eV": 0.16, "percent_of_their_mean": 10}, "zero-point_change_eV": -0.02, "rates": {"100 °C": {"prefactor_THz": 150.0, "log10_of_the_rate_per_second": {"r²SCAN": -6.1, "HSE06": -6.7, "DD-PBE0": -6.8, "HISS": -8.2}, "range_in_decades": 2.1, "H's_rate_over_D's": 1.3}, "250 °C": {"prefactor_THz": 150.0, "log10_of_the_rate_per_second": {"r²SCAN": -0.3, "HSE06": -0.7, "DD-PBE0": -0.8, "HISS": -1.8}, "range_in_decades": 1.5, "H's_rate_over_D's": 1.3}, "400 °C": {"prefactor_THz": 150.0, "log10_of_the_rate_per_second": {"r²SCAN": 2.9, "HSE06": 2.6, "DD-PBE0": 2.6, "HISS": 1.8}, "range_in_decades": 1.2, "H's_rate_over_D's": 1.3}}, "notes": ["At the saddle, relaxing in HSE06 led to another structure, with a move of 0.5 Å, so that has no value."]}]}], "note_on_the_runs": "A run of rough relaxations has up to four, with the time of all and the steps of the longest.", "run_times": ["rough r²SCAN relaxations of a search, in our DFT code, 9 runs (162 atoms): 336 to 559 s each on 8 vCPUs (AMD EPYC).", "rough r²SCAN bands, with their saddles and descents, in our DFT code, 20 runs (162 atoms): 112 to 2,379 s each on 8 vCPUs (AMD EPYC, Intel Xeon).", "r²SCAN saddle search and single point, in our DFT code, 4 runs (162 atoms): 276 to 321 s each on 8 vCPUs (AMD EPYC).", "single points in HSE06, DD-PBE0, HISS, with the search for lower states, in our DFT code, 6 runs (162 atoms): 37 to 117 s each on one H200.", "HSE06 saddle search and single point, in our DFT code, 3 runs (162 atoms): 34 to 48 s each on one H200.", "r²SCAN relaxation and single point, in our DFT code, 3 runs (162 atoms): 229 to 260 s each on 8 vCPUs (AMD EPYC).", "HSE06 relaxation and single point, in our DFT code, 3 runs (162 atoms): 27 to 33 s each on one H200.", "the whole cell's rough r²SCAN force constants, by finite differences, in our DFT code, 4 runs (162 atoms): 161 to 192 s each on one H200."]}